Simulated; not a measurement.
{"formula": "YMg5Au2", "space_group": "Immm", "property": "plasma frequency and Fermi velocity", "method": {"name": "r²SCAN", "program": "The DFT code and BoltzTraP2 26.3.1", "known_error": "In our tests on 28 metals, its plasma frequencies missed the measured ones by 13% in the median and were mostly too high, most of all in the magnets Fe and FeSn, at 1.7 and 2.6 times the measured."}, "notes": ["BoltzTraP2 interpolated the bands from 1362 irreducible k-points. The sums over the Fermi surface are at 300 K, without spin–orbit coupling. The plasma frequency is Drude's, unscreened. All electrons are taken to have one mean free path λ, which isn't calculated. Correlations that make electrons heavier are left out."], "structure": {"cell": {"a": 3.93, "b": 8.482, "c": 10.432}, "sites": [["Y", "2a", 0, 0, 0], ["Mg", "2d", 0.5, 0, 0.5], ["Mg", "8l", 0, 0.1898, 0.3461], ["Au", "4j", 0.5, 0, 0.2264]], "relaxed_in": "r²SCAN", "starting_structure": "a guess, made by putting other elements into a known structure and scaling its cell"}, "values": {"plasma_frequency_eV": 5.63, "rms_fermi_velocity_1e5_m_per_s": 7.49, "resistivity_times_mean_free_path_1e-16_ohm_m2": 12.1, "lowest_plasma_frequency_eV": 5.49, "highest_plasma_frequency_eV": 5.86, "resistivity_times_mean_free_path_along_best_axis_1e-16_ohm_m2": 11.4, "resistivity_times_mean_free_path_along_worst_axis_1e-16_ohm_m2": 12.6}, "ground_state": {"method": "r²SCAN", "program": "dft", "energy_above_hull_meV_per_atom": 36, "magnetic_order": "none"}, "notes_on_the_results": {"notes": ["The plasma frequency is 5.86 eV along a, 5.52 along c and 5.49 along b, with a root mean square of 5.63. On their own k-mesh, these sums have 0.47 states per eV and atom at the Fermi level.", "The resistivity times λ is 11.4 × 10⁻¹⁶ Ω m² along a, 12.4 along c and 12.6 along b, with a harmonic mean of 12.1."]}, "run_times": {"this_property": ["r²SCAN single point with band energies (8 atoms, 288 k-points, bands at 78 k-points): 20 s on 4 vCPUs (AMD EPYC).", "r²SCAN single point with band energies, 6 runs (8 atoms, 288 k-points): from 10 s (bands at 192 k-points) to 27 s (bands at 1,362 k-points) on 16 vCPUs (AMD EPYC), summing to 94 s.", "BoltzTraP2, band interpolation and Boltzmann transport, 4 runs (8 atoms, 6 bands): from 9 s (192 irreducible k-points) to 21 s (1,362 irreducible k-points) on 4 vCPUs (AMD EPYC), summing to 51 s.", "Together these used 30 vCPU-minutes."]}}